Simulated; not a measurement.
{"material": "R-3m LiPb(01-12) on R-3m RbLaS₂(10-14)", "family": "metals on semiconductors and insulators", "design": {"substrate": "RbLaS2", "film": "LiPb", "fit": 1}, "method": "One abrupt interface between two stoichiometric slabs in vacuum, at 0 K, with the film strained to the substrate. Indices are on the axes of each space group's standard setting. Each crystal was relaxed beforehand in r²SCAN+rVV10 in VASP. The learned potential PET-MAD ranked its faces and endings, and with D3 chose the arrangement, and but for magnetic metals and some other magnets set the film's thinning and inner displacements and each slab's far face, which DFT holds as they are. r²SCAN+rVV10 in our DFT code (PAW, 480 eV, dipole correction) relaxed up to 6 Å on each side of the interface, and the same atoms of each slab alone, for up to three pairs of endings. The values are those of the pair with the highest work of separation less the cost of its two cuts, which is the potential's less what the bare slabs gain in DFT. Band edges are those of the unstrained bulk crystals in HSE06, plus any spin–orbit shift from r²SCAN in VASP, lined up by the atoms' potentials in each slab's middle, and followed to the interface along any field there.", "check_against_measurements": {"summary": "The barriers were compared with published measurements on 249 pairs, whatever face was measured and with a pair's two barriers related by its measured gap, and were 0.45 eV off for electrons and 0.53 for holes (root mean square), with the largest misses on wide gaps. Their differences between two substrates under one metal beat predicting none, though for electrons only narrowly without the gaps of over 5 eV, but those between two metals on one substrate didn't: they were 0.44 eV off against 0.38, though 70% of those measured at 0.2 eV or more had the right sign. The works were compared with those of 62 pairs, mostly from liquid drops on ceramics or glass and then raised by 28% (the median by which the solid metals' calculated surface energies exceed their liquids' measured surface tensions), and were 0.76 J/m² too high on average, most of all on nitrides, SiC and diamond, and their differences were worse than predicting none (1.04 against 0.54 J/m²). The dipole is unchecked. Where two metals' barriers were calculated to differ by 0.65 eV or more, the measured difference was typically a third of that, so a ranking of metals is the calculation's, and may not hold in real contacts. The 25 electron barriers that were calculated at 0.6 eV or less, with 1.5 eV or more for holes, were 0.5 eV too low on average. About a fifth of the library was added after this comparison: most of its magnets, ordered alloys and semimetals, every crystal of over 24 atoms, and those with Pr, Nd or a noble gas. Eleven electron barriers with those metals, seven of them Cr's, were then 0.77 eV off, or 0.43 without Cr on BN, which was 2.2 eV too low. Three more were stopped unfinished.", "properties": {"electron barrier": {"bar": "missed, with an error in a change of substrate of 0.63 eV, against a bar of 0.40 and 1.31 for predicting no change", "least_change_taken_as_resolved": "0.65 eV"}, "hole barrier": {"bar": "missed, with an error in a change of substrate of 0.80 eV, against a bar of 0.40 and 1.71 for predicting no change", "least_change_taken_as_resolved": "0.8 eV"}}, "failed": {"a barrier's change between two metals on one substrate": "an error of 0.44 eV, against a bar of 0.40 and 0.38 for predicting no change", "work of separation": "an error in a change of 1.04 J/m², against a bar of 0.45 and 0.54 for predicting no change"}}, "known_limit": "Against measurements of liquid metals on crystals with a gap, this method's works of separation did worse than predicting no change. They are those of ideal, clean faces, and can be many times the measured ones, above all on diamond, SiC and nitrides. Our DFT code often warns that a k-mesh, which is shifted off Γ, lacks the crystal's symmetry. For 107 bulk crystals with that warning, the HSE06 gaps were within 0.1 eV of VASP's. Its effect on the slabs is untested.", "warnings": ["Nothing tests how far the two crystals would react in time, or whether this interface could be grown. Other faces, endings or oxygen contents can give very different values."], "caution": "Some of these results are doubtful; see the notes after them.", "substrate": {"formula": "RbLaS2", "space_group": "R-3m", "lattice_lengths_A": [4.295, 4.295, 22.82], "face": "(10-14)", "cells_in_the_ending": 1, "outer_planes_before_relaxing": "RbLaS, S at 0.4 Å", "on_the_relaxed_bare_face": "each element's outermost atom lies at a depth of 0.0 Å for Rb, 0.0 Å for S and 0.3 Å for La", "hse06_gap_eV": 3.43, "r2scan_rvv10_gap_without_spin_orbit_coupling_eV": 2.92, "spin_orbit_coupling_included": true, "bare_ionisation_energy_eV": 5.3, "bare_electron_affinity_eV": 1.87}, "film": {"formula": "LiPb", "space_group": "R-3m", "lattice_lengths_A": [4.973, 4.973, 6.115], "face": "(01-12)", "cells_in_the_ending": 1, "outer_planes_before_relaxing": "LiPb, LiPb at 2.5 Å", "on_the_relaxed_bare_face": "each element's outermost atom lies at a depth of 0.0 Å for Li and 0.1 Å for Pb", "note": "The lattice lengths are the unstrained crystal's, and the bare levels the strained film's.", "bare_work_function_eV": 3.83}, "fit": "9 cells of LiPb(01-12) on 4 of RbLaS₂(10-14), with [21-3-2] along [1-210], in 156.0 Å² and 186 atoms; the film is strained by −0.3% and −0.7% in the plane and +0.7% along its normal", "values": {"electron_barrier_eV": 0.85, "hole_barrier_eV": 2.58, "work_of_separation_J_per_m2": 0.51, "shortest_distance_across_A": 2.3, "interface_dipole_eV": 1.11}, "standard_errors": {}, "definitions": {"electron_barrier_eV": "The substrate's conduction edge less the Fermi level.", "hole_barrier_eV": "The Fermi level less the substrate's valence edge.", "work_of_separation_J_per_m2": "The energy to part the interface into two relaxed slabs, with the film still strained.", "shortest_distance_across_A": "The shortest distance between an atom of the substrate and one of the film.", "interface_dipole_eV": "How far joining raises the film's levels against the substrate's, from where a common vacuum level puts them."}, "search": ["the learned potential PET-MAD, with D3's dispersion, relaxed 32 placings, and has a work of separation of 0.52 J/m² for this one", "RbLaS₂ ends, before relaxing and in one cell of its face, in RbLaS, S at 0.4 Å", "LiPb ends, before relaxing and in one cell of its face, in LiPb, LiPb at 2.5 Å"], "other_endings": [], "bonding": "shortest distance across 2.30 Å (Li–S, the film's atom first); contacts within 1.17 times their covalent radii and 0.7 Å of both atoms' shortest: Li–S 3.8 per nm² at 2.30–2.46 Å, Pb–La 3.2 per nm² at 3.51–3.96 Å, Pb–Rb 3.2 per nm² at 3.67–4.26 Å, Li–La 0.6 per nm² at 3.68 Å, Li–Rb 1.3 per nm² at 3.76–3.84 Å", "structure": {"cell_A": [[8.591, 0.0, 0.0], [0.0, 18.161, 0.0], [0.0, 0.0, 43.2]], "symbols": "S Rb La S S Rb La S S Rb La S S Rb La S S Rb La S S Rb La S S Rb La S S Rb La S S Rb La S S Rb La S S Rb La S S Rb La S S Rb La S S Rb La S S Rb La S S Rb La S S Rb La S S Rb La S S Rb La S S Rb La S S Rb La S S Rb La S S Rb La S S Rb La S Li Pb Li Pb Li Pb Li Pb Li Pb Li Pb Li Pb Li Pb Li Pb Li Pb Li Pb Li Pb Li Pb Li Pb Li Pb Li Pb Li Pb Li Pb Li Pb Li Pb Li Pb Li Pb Li Pb Li Pb Li Pb Li Pb Li Pb Li Pb Li Pb Li Pb Li Pb Li Pb Li Pb Li Pb Li Pb Li Pb Li Pb Li Pb Li Pb Li Pb Li Pb Li Pb Li Pb Li Pb Li Pb", "substrate_atoms": 96, "positions_from_the_learned_potential_A": [[0.0, 1.54, 7.11], [2.15, 7.98, 7.12], [2.15, 3.35, 7.4], [4.3, 5.35, 7.45], [2.15, 3.54, 10.19], [4.3, 0.94, 10.35], [4.29, 5.53, 10.32], [2.14, 7.47, 10.53], [0.0, 5.57, 13.24], [2.15, 2.99, 13.45], [2.15, 7.53, 13.45], [4.3, 0.4, 13.65], [2.15, 7.6, 16.36], [4.3, 5.02, 16.57], [4.3, 0.48, 16.57], [2.15, 2.43, 16.77], [8.58, 0.54, 19.49], [2.15, 7.03, 19.63], [2.15, 2.48, 19.66], [4.31, 4.46, 19.87], [2.18, 2.59, 22.52], [8.51, 18.16, 22.82], [0.03, 4.52, 22.7], [2.12, 6.45, 22.88], [0.0, 10.62, 7.11], [2.15, 17.07, 7.12], [2.15, 12.43, 7.4], [4.3, 14.43, 7.45], [2.15, 12.62, 10.19], [4.3, 10.03, 10.35], [4.29, 14.62, 10.32], [2.14, 16.55, 10.53], [0.0, 14.65, 13.24], [2.15, 12.07, 13.45], [2.15, 16.61, 13.45], [4.3, 9.48, 13.65], [2.15, 16.68, 16.36], [4.3, 14.1, 16.57], [4.3, 9.56, 16.57], [2.15, 11.51, 16.77], [0.01, 9.63, 19.47], [2.16, 16.13, 19.61], [2.15, 11.56, 19.67], [4.27, 13.52, 19.89], [2.13, 11.65, 22.64], [0.03, 9.08, 22.72], [8.57, 13.68, 22.73], [2.14, 15.6, 22.79], [4.3, 1.54, 7.11], [6.45, 7.98, 7.12], [6.44, 3.35, 7.4], [0.0, 5.35, 7.45], [6.44, 3.54, 10.19], [0.0, 0.94, 10.35], [8.59, 5.53, 10.32], [6.44, 7.47, 10.53], [4.3, 5.57, 13.24], [6.44, 2.99, 13.45], [6.44, 7.53, 13.45], [8.59, 0.4, 13.65], [6.44, 7.6, 16.36], [8.59, 5.02, 16.57], [8.59, 0.48, 16.57], [6.44, 2.43, 16.77], [4.31, 0.54, 19.48], [6.46, 7.04, 19.67], [6.44, 2.49, 19.67], [8.58, 4.44, 19.85], [6.41, 2.62, 22.65], [4.29, 0.05, 22.81], [4.29, 4.61, 22.74], [6.55, 6.48, 23.02], [4.3, 10.62, 7.11], [6.45, 17.07, 7.12], [6.44, 12.43, 7.4], [0.0, 14.43, 7.45], [6.44, 12.62, 10.19], [0.0, 10.03, 10.35], [8.59, 14.62, 10.32], [6.44, 16.55, 10.53], [4.3, 14.65, 13.24], [6.44, 12.07, 13.45], [6.44, 16.61, 13.45], [8.59, 9.48, 13.65], [6.44, 16.68, 16.36], [8.59, 14.1, 16.57], [8.59, 9.56, 16.57], [6.44, 11.51, 16.77], [4.29, 9.62, 19.5], [6.42, 16.12, 19.68], [6.44, 11.58, 19.67], [0.01, 13.55, 19.92], [6.47, 11.7, 22.52], [4.41, 9.06, 22.8], [4.28, 13.62, 22.77], [6.39, 15.5, 23.02], [5.76, 9.12, 36.09], [5.76, 12.14, 36.09], [7.2, 11.14, 33.55], [4.34, 10.13, 33.64], [5.77, 9.11, 31.1], [5.77, 12.14, 31.1], [7.18, 11.18, 28.6], [4.32, 10.16, 28.63], [5.79, 9.16, 26.4], [5.79, 12.08, 25.94], [0.03, 7.1, 36.09], [0.03, 10.13, 36.09], [1.47, 9.12, 33.55], [7.2, 8.11, 33.64], [0.04, 7.09, 31.1], [0.04, 10.12, 31.1], [1.51, 9.08, 28.77], [7.32, 8.12, 28.62], [7.39, 6.59, 25.28], [0.05, 9.96, 26.25], [2.9, 11.13, 36.09], [2.9, 14.16, 36.09], [4.34, 13.15, 33.55], [1.47, 12.15, 33.64], [2.91, 11.13, 31.1], [2.91, 14.15, 31.1], [4.4, 13.14, 28.73], [1.54, 12.02, 28.56], [2.46, 11.24, 24.99], [3.19, 13.78, 26.25], [5.76, 15.17, 36.09], [5.76, 0.04, 36.09], [7.2, 17.19, 33.55], [4.34, 16.18, 33.64], [5.77, 15.16, 31.1], [5.77, 0.03, 31.1], [7.13, 17.2, 28.76], [4.3, 16.18, 28.3], [6.0, 15.17, 25.38], [5.95, 18.12, 26.21], [0.03, 13.15, 36.09], [0.03, 16.18, 36.09], [1.47, 15.17, 33.55], [7.2, 14.16, 33.64], [0.04, 13.14, 31.1], [0.04, 16.17, 31.1], [1.51, 15.0, 28.57], [7.15, 14.21, 28.6], [0.08, 13.2, 26.41], [8.49, 16.32, 26.32], [2.9, 17.19, 36.09], [2.9, 2.05, 36.09], [4.34, 1.05, 33.55], [1.47, 0.04, 33.64], [2.91, 17.18, 31.1], [2.91, 2.05, 31.1], [4.17, 1.05, 28.43], [1.48, 17.97, 28.65], [2.33, 16.08, 25.04], [3.06, 2.94, 25.84], [5.76, 3.06, 36.09], [5.76, 6.09, 36.09], [7.2, 5.08, 33.55], [4.34, 4.07, 33.64], [5.77, 3.05, 31.1], [5.77, 6.08, 31.1], [7.04, 5.12, 28.44], [4.26, 4.02, 28.71], [6.22, 2.7, 25.08], [4.84, 5.67, 26.12], [0.03, 1.04, 36.09], [0.03, 4.07, 36.09], [1.47, 3.06, 33.55], [7.2, 2.06, 33.64], [0.04, 1.04, 31.1], [0.04, 4.06, 31.1], [1.4, 2.93, 28.59], [7.04, 2.07, 28.51], [0.33, 1.15, 26.41], [0.09, 4.06, 26.16], [2.9, 5.08, 36.09], [2.9, 8.11, 36.09], [4.34, 7.1, 33.55], [1.47, 6.09, 33.64], [2.91, 5.07, 31.1], [2.91, 8.1, 31.1], [4.35, 7.11, 28.65], [1.39, 6.07, 28.35], [2.08, 5.96, 25.18], [2.94, 8.47, 26.28]], "relaxed_positions_A": [[0.0, 1.54, 7.11], [2.15, 7.98, 7.12], [2.15, 3.35, 7.4], [4.3, 5.35, 7.45], [2.15, 3.54, 10.19], [4.3, 0.94, 10.35], [4.29, 5.53, 10.32], [2.14, 7.47, 10.53], [0.0, 5.57, 13.24], [2.15, 2.99, 13.45], [2.15, 7.53, 13.45], [4.3, 0.4, 13.65], [2.15, 7.6, 16.36], [4.3, 5.02, 16.57], [4.3, 0.48, 16.57], [2.15, 2.43, 16.77], [8.58, 0.53, 19.49], [2.14, 7.03, 19.65], [2.16, 2.48, 19.67], [4.32, 4.46, 19.88], [2.18, 2.58, 22.51], [8.52, 18.15, 22.87], [0.04, 4.5, 22.69], [2.13, 6.43, 22.88], [0.0, 10.62, 7.11], [2.15, 17.07, 7.12], [2.15, 12.43, 7.4], [4.3, 14.43, 7.45], [2.15, 12.62, 10.19], [4.3, 10.03, 10.35], [4.29, 14.62, 10.32], [2.14, 16.55, 10.53], [0.0, 14.65, 13.24], [2.15, 12.07, 13.45], [2.15, 16.61, 13.45], [4.3, 9.48, 13.65], [2.15, 16.68, 16.36], [4.3, 14.1, 16.57], [4.3, 9.56, 16.57], [2.15, 11.51, 16.77], [0.0, 9.63, 19.47], [2.15, 16.12, 19.61], [2.15, 11.56, 19.69], [4.27, 13.52, 19.89], [2.13, 11.62, 22.65], [0.03, 9.08, 22.76], [8.55, 13.66, 22.76], [2.13, 15.58, 22.76], [4.3, 1.54, 7.11], [6.45, 7.98, 7.12], [6.44, 3.35, 7.4], [0.0, 5.35, 7.45], [6.44, 3.54, 10.19], [0.0, 0.94, 10.35], [8.59, 5.53, 10.32], [6.44, 7.47, 10.53], [4.3, 5.57, 13.24], [6.44, 2.99, 13.45], [6.44, 7.53, 13.45], [8.59, 0.4, 13.65], [6.44, 7.6, 16.36], [8.59, 5.02, 16.57], [8.59, 0.48, 16.57], [6.44, 2.43, 16.77], [4.31, 0.53, 19.48], [6.46, 7.04, 19.68], [6.44, 2.48, 19.68], [8.58, 4.43, 19.84], [6.41, 2.59, 22.65], [4.28, 0.04, 22.84], [4.3, 4.6, 22.73], [6.56, 6.47, 22.96], [4.3, 10.62, 7.11], [6.45, 17.07, 7.12], [6.44, 12.43, 7.4], [0.0, 14.43, 7.45], [6.44, 12.62, 10.19], [0.0, 10.03, 10.35], [8.59, 14.62, 10.32], [6.44, 16.55, 10.53], [4.3, 14.65, 13.24], [6.44, 12.07, 13.45], [6.44, 16.61, 13.45], [8.59, 9.48, 13.65], [6.44, 16.68, 16.36], [8.59, 14.1, 16.57], [8.59, 9.56, 16.57], [6.44, 11.51, 16.77], [4.28, 9.61, 19.49], [6.43, 16.12, 19.7], [6.43, 11.58, 19.68], [0.0, 13.54, 19.92], [6.45, 11.68, 22.52], [4.38, 9.03, 22.83], [4.27, 13.61, 22.77], [6.38, 15.5, 22.99], [5.77, 9.17, 36.18], [5.77, 12.2, 36.17], [7.21, 11.19, 33.64], [4.35, 10.18, 33.72], [5.78, 9.16, 31.19], [5.78, 12.19, 31.19], [7.18, 11.15, 28.7], [4.3, 10.16, 28.69], [5.75, 9.21, 26.41], [5.95, 12.16, 26.04], [0.05, 7.15, 36.18], [0.04, 10.18, 36.17], [1.48, 9.17, 33.64], [7.21, 8.17, 33.72], [0.05, 7.15, 31.19], [0.05, 10.17, 31.19], [1.47, 9.11, 28.83], [7.29, 8.1, 28.62], [7.37, 6.64, 25.25], [0.01, 9.95, 26.32], [2.91, 11.19, 36.18], [2.91, 14.22, 36.17], [4.35, 13.21, 33.64], [1.48, 12.2, 33.72], [2.92, 11.18, 31.19], [2.92, 14.21, 31.19], [4.39, 13.15, 28.81], [1.55, 12.07, 28.57], [2.38, 11.24, 25.04], [3.24, 13.76, 26.27], [5.77, 15.23, 36.18], [5.77, 0.09, 36.17], [7.21, 17.25, 33.64], [4.35, 16.24, 33.72], [5.78, 15.22, 31.19], [5.78, 0.08, 31.19], [7.11, 17.24, 28.82], [4.3, 16.18, 28.28], [6.04, 15.21, 25.38], [5.91, 18.15, 26.23], [0.05, 13.21, 36.18], [0.04, 16.24, 36.17], [1.48, 15.23, 33.64], [7.21, 14.22, 33.72], [0.05, 13.2, 31.19], [0.05, 16.23, 31.19], [1.51, 15.04, 28.65], [7.14, 14.2, 28.61], [0.15, 13.28, 26.41], [8.52, 16.36, 26.41], [2.91, 17.24, 36.18], [2.91, 2.11, 36.17], [4.35, 1.1, 33.64], [1.48, 0.09, 33.72], [2.92, 17.24, 31.19], [2.92, 2.1, 31.19], [4.17, 1.04, 28.54], [1.46, 18.03, 28.72], [2.32, 16.02, 25.01], [3.08, 2.89, 25.99], [5.77, 3.12, 36.18], [5.77, 6.15, 36.17], [7.21, 5.14, 33.64], [4.35, 4.13, 33.72], [5.78, 3.11, 31.19], [5.78, 6.14, 31.19], [7.03, 5.14, 28.5], [4.26, 4.02, 28.74], [6.26, 2.7, 25.1], [4.89, 5.62, 26.18], [0.05, 1.1, 36.18], [0.04, 4.13, 36.17], [1.48, 3.12, 33.64], [7.21, 2.11, 33.72], [0.05, 1.09, 31.19], [0.05, 4.12, 31.19], [1.4, 2.98, 28.67], [7.04, 2.13, 28.51], [0.3, 1.16, 26.42], [0.08, 4.09, 26.18], [2.91, 5.14, 36.18], [2.91, 8.16, 36.17], [4.35, 7.16, 33.64], [1.48, 6.15, 33.72], [2.92, 5.13, 31.19], [2.92, 8.15, 31.19], [4.38, 7.11, 28.73], [1.41, 6.11, 28.38], [2.08, 5.96, 25.18], [2.95, 8.38, 26.34]], "largest_force_eV_per_A": 0.041}, "notes_on_the_results": {"warnings": ["The joined cell has rearranged, moving an atom of Li in LiPb by 1.8 Å, and another search could end elsewhere.", "The crystals have begun to react or mix, and the values include that. These atoms have lost at least half of their shortest bonds to their own crystal, and are bonded to the other: 1 Li of LiPb (from Pb to S)."]}, "run_times": ["structure search with the learned potential PET-MAD and D3 (186 atoms): 273 s on 16 vCPUs (AMD EPYC).", "r²SCAN+rVV10 potentials and edges of a bulk crystal in our DFT code (4 atoms): 6 s on 16 vCPUs (AMD EPYC).", "HSE06 band edges of a bulk crystal in our DFT code (4 atoms): 11 s on 16 vCPUs (AMD EPYC).", "r²SCAN+rVV10 relaxation of a slab in our DFT code, 3 runs (90 to 186 atoms): 99 to 500 s each on 16 vCPUs (AMD EPYC).", "r²SCAN+rVV10 single point of a slab in our DFT code, 3 runs (90 to 186 atoms): 65 to 282 s each on 16 vCPUs (AMD EPYC, Intel Xeon)."]}